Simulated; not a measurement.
{"material": "R-3m Bi(0001) on Fm-3m MnSe(100)", "family": "metals on semiconductors and insulators", "design": {"substrate": "MnSe", "film": "Bi", "fit": 1}, "method": "One abrupt interface between two stoichiometric slabs in vacuum, at 0 K, with the film strained to the substrate. Indices are on the axes of each space group's standard setting. Each crystal was relaxed beforehand in r²SCAN+rVV10 in VASP. The learned potential PET-MAD ranked its faces and endings, and with D3 chose the arrangement, and but for magnetic metals and some other magnets set the film's thinning and inner displacements and each slab's far face, which DFT holds as they are. r²SCAN+rVV10 in our DFT code (PAW, 480 eV, dipole correction) relaxed up to 6 Å on each side of the interface, and the same atoms of each slab alone, for up to three pairs of endings. The values are those of the pair with the highest work of separation less the cost of its two cuts, which is the potential's less what the bare slabs gain in DFT. Band edges are those of the unstrained bulk crystals in HSE06, plus any spin–orbit shift from r²SCAN in VASP, lined up by the atoms' potentials in each slab's middle, and followed to the interface along any field there.", "check_against_measurements": {"summary": "The barriers were compared with published measurements on 249 pairs, whatever face was measured and with a pair's two barriers related by its measured gap, and were 0.45 eV off for electrons and 0.53 for holes (root mean square), with the largest misses on wide gaps. Their differences between two substrates under one metal beat predicting none, though for electrons only narrowly without the gaps of over 5 eV, but those between two metals on one substrate didn't: they were 0.44 eV off against 0.38, though 70% of those measured at 0.2 eV or more had the right sign. The works were compared with those of 62 pairs, mostly from liquid drops on ceramics or glass and then raised by 28% (the median by which the solid metals' calculated surface energies exceed their liquids' measured surface tensions), and were 0.76 J/m² too high on average, most of all on nitrides, SiC and diamond, and their differences were worse than predicting none (1.04 against 0.54 J/m²). The dipole is unchecked. Where two metals' barriers were calculated to differ by 0.65 eV or more, the measured difference was typically a third of that, so a ranking of metals is the calculation's, and may not hold in real contacts. The 25 electron barriers that were calculated at 0.6 eV or less, with 1.5 eV or more for holes, were 0.5 eV too low on average. About a fifth of the library was added after this comparison: most of its magnets, ordered alloys and semimetals, every crystal of over 24 atoms, and those with Pr, Nd or a noble gas. Eleven electron barriers with those metals, seven of them Cr's, were then 0.77 eV off, or 0.43 without Cr on BN, which was 2.2 eV too low. Three more were stopped unfinished.", "properties": {"electron barrier": {"bar": "missed, with an error in a change of substrate of 0.63 eV, against a bar of 0.40 and 1.31 for predicting no change", "least_change_taken_as_resolved": "0.65 eV"}, "hole barrier": {"bar": "missed, with an error in a change of substrate of 0.80 eV, against a bar of 0.40 and 1.71 for predicting no change", "least_change_taken_as_resolved": "0.8 eV"}}, "failed": {"a barrier's change between two metals on one substrate": "an error of 0.44 eV, against a bar of 0.40 and 0.38 for predicting no change", "work of separation": "an error in a change of 1.04 J/m², against a bar of 0.45 and 0.54 for predicting no change"}}, "known_limit": "Against measurements of liquid metals on crystals with a gap, this method's works of separation did worse than predicting no change. They are those of ideal, clean faces, and can be many times the measured ones, above all on diamond, SiC and nitrides. Our DFT code often warns that a k-mesh, which is shifted off Γ, lacks the crystal's symmetry. For 107 bulk crystals with that warning, the HSE06 gaps were within 0.1 eV of VASP's. Its effect on the slabs is untested.", "warnings": ["HSE06 can miss a magnet's gap by over 1 eV. It makes those of iron(III)'s and chromium(III)'s oxides too wide, and those of manganese(II)'s compounds too narrow.", "Nothing tests how far the two crystals would react in time, or whether this interface could be grown. Other faces, endings or oxygen contents can give very different values."], "caution": "Some of these results are doubtful; see the notes after them.", "substrate": {"formula": "MnSe", "space_group": "Fm-3m", "lattice_lengths_A": [5.398, 5.398, 5.398], "face": "(100)", "cells_in_the_ending": 1, "outer_planes_before_relaxing": "Mn₂Se₂, Mn₂Se₂ at 2.7 Å", "on_the_relaxed_bare_face": "each element's outermost atom lies at a depth of 0.0 Å for Se and 0.3 Å for Mn", "space_group_note": "The group is that without the spins. The cell was relaxed in a magnetic order of lower symmetry.", "hse06_gap_eV": 2.2, "r2scan_rvv10_gap_without_spin_orbit_coupling_eV": 1.45, "spin_orbit_coupling_included": true, "bare_ionisation_energy_eV": 4.95, "bare_electron_affinity_eV": 2.76}, "film": {"formula": "Bi", "space_group": "R-3m", "lattice_lengths_A": [4.524, 4.524, 12.052], "face": "(0001)", "cells_in_the_ending": 1, "outer_planes_before_relaxing": "Bi, Bi at 1.6 Å", "note": "The lattice lengths are the unstrained crystal's, and the bare levels the strained film's.", "bare_work_function_eV": 3.84}, "fit": "7 cells of Bi(0001) on 4 of MnSe(100), with [10-10] along [011], in 116.6 Å² and 186 atoms; the film is strained by −2.5% and −3.6% in the plane and +4.7% along its normal", "values": {"electron_barrier_eV": 1.28, "hole_barrier_eV": 0.92, "work_of_separation_J_per_m2": 0.44, "shortest_distance_across_A": 3.25, "interface_dipole_eV": -0.19}, "standard_errors": {"electron_barrier_eV": 0.05, "hole_barrier_eV": 0.05, "interface_dipole_eV": 0.05}, "definitions": {"electron_barrier_eV": "The substrate's conduction edge less the Fermi level.", "hole_barrier_eV": "The Fermi level less the substrate's valence edge.", "work_of_separation_J_per_m2": "The energy to part the interface into two relaxed slabs, with the film still strained.", "shortest_distance_across_A": "The shortest distance between an atom of the substrate and one of the film.", "interface_dipole_eV": "How far joining raises the film's levels against the substrate's, from where a common vacuum level puts them.", "standard_errors": "Rough allowances for tied endings, a field in a slab, charge in r²SCAN's bands or a semimetal's gap on the k-mesh. They aren't statistical, and leave out the method's own error."}, "search": ["the learned potential PET-MAD, with D3's dispersion, relaxed 32 placings, and has a work of separation of 0.39 J/m² for this one", "MnSe ends, before relaxing and in one cell of its face, in Mn₂Se₂, Mn₂Se₂ at 2.7 Å", "Bi ends, before relaxing and in one cell of its face, in Bi, Bi at 1.6 Å", "the potential has no spin, and was given Mg in place of Mn"], "other_endings": [], "bonding": "shortest distance across 3.25 Å (Bi–Mn, the film's atom first); contacts within 1.17 times their covalent radii and 0.7 Å of both atoms' shortest: Bi–Mn 2.6 per nm² at 3.25–3.32 Å", "magnetism": ["bulk MnSe is antiferromagnetic, with 4.4 µB on Mn, which came lowest from 3 collinear starts in VASP's r²SCAN before it was relaxed, by 59 meV for each magnetic atom; longer and non-collinear orders weren't tried, and the real crystal's may differ", "in our DFT code's spheres, which differ from VASP's, its magnetic atoms nearest the interface have 4.3 to 4.4 µB on Mn, against 4.3 µB on Mn at the bare face; inside the slab they have 4.4 µB on Mn", "MnSe's cells are counted as magnetic ones, and its slab's moments needn't cancel", "MnSe's spin–orbit shifts are for one arbitrary direction of its spins", "with spins started as in the bulk, the joined cell has 0.0 µB, and its parts 0.0"], "moments_of_the_structures_atoms_bohr_magnetons": [4.36, 0.02, -4.36, -0.02, 4.38, -0.01, -4.38, 0.01, 4.36, 0.0, -4.36, -0.0, 4.35, -0.0, -4.35, 0.0, 4.35, -0.0, -4.35, 0.0, 4.35, 0.0, -4.35, -0.0, 4.36, -0.0, -4.36, 0.0, 4.36, 0.01, -4.36, -0.01, 4.35, -0.01, -4.33, 0.01, 4.36, 0.02, -4.36, -0.02, 4.38, -0.01, -4.38, 0.01, 4.36, 0.0, -4.36, -0.0, 4.35, -0.0, -4.35, 0.0, 4.35, -0.0, -4.35, 0.0, 4.35, 0.0, -4.35, -0.0, 4.36, -0.0, -4.36, 0.0, 4.36, 0.01, -4.36, -0.01, 4.31, -0.01, -4.34, 0.01, 4.36, 0.02, -4.36, -0.02, 4.38, -0.01, -4.38, 0.01, 4.36, 0.0, -4.36, -0.0, 4.35, -0.0, -4.35, 0.0, 4.35, -0.0, -4.35, -0.0, 4.35, 0.0, -4.35, -0.0, 4.36, -0.0, -4.36, 0.0, 4.36, 0.0, -4.36, -0.0, 4.34, -0.01, -4.32, 0.01, 4.36, 0.02, -4.36, -0.02, 4.38, -0.01, -4.38, 0.01, 4.36, 0.0, -4.36, -0.0, 4.35, -0.0, -4.35, 0.0, 4.35, -0.0, -4.35, 0.0, 4.35, 0.0, -4.35, -0.0, 4.35, -0.0, -4.35, 0.0, 4.36, 0.01, -4.36, -0.01, 4.33, -0.01, -4.35, 0.01, 0.0, 0.0, -0.01, -0.0, 0.0, 0.01, 0.0, 0.0, -0.0, 0.0, -0.0, 0.01, -0.0, 0.0, 0.0, -0.0, 0.01, -0.0, -0.0, 0.0, 0.01, 0.0, -0.0, -0.01, 0.0, -0.0, 0.0, 0.0, -0.0, -0.0, 0.0, -0.0, -0.01, -0.0, -0.0, 0.01, 0.0, -0.0, 0.01, 0.0, 0.0, -0.01], "structure": {"cell_A": [[-7.639, 0.0, 0.0], [-3.82, -15.26, 0.0], [0.0, 0.0, 50.4]], "symbols": "Mn Se Mn Se Mn Se Mn Se Mn Se Mn Se Mn Se Mn Se Mn Se Mn Se Mn Se Mn Se Mn Se Mn Se Mn Se Mn Se Mn Se Mn Se Mn Se Mn Se Mn Se Mn Se Mn Se Mn Se Mn Se Mn Se Mn Se Mn Se Mn Se Mn Se Mn Se Mn Se Mn Se Mn Se Mn Se Mn Se Mn Se Mn Se Mn Se Mn Se Mn Se Mn Se Mn Se Mn Se Mn Se Mn Se Mn Se Mn Se Mn Se Mn Se Mn Se Mn Se Mn Se Mn Se Mn Se Mn Se Mn Se Mn Se Mn Se Mn Se Mn Se Mn Se Mn Se Mn Se Mn Se Mn Se Mn Se Mn Se Mn Se Mn Se Mn Se Mn Se Bi Bi Bi Bi Bi Bi Bi Bi Bi Bi Bi Bi Bi Bi Bi Bi Bi Bi Bi Bi Bi Bi Bi Bi Bi Bi Bi Bi Bi Bi Bi Bi Bi Bi Bi Bi Bi Bi Bi Bi Bi Bi", "substrate_atoms": 144, "positions_from_the_learned_potential_A": [[-7.64, -0.02, 7.79], [-5.73, -5.75, 7.57], [-7.64, -3.84, 7.79], [-5.73, -1.94, 7.57], [-5.73, -5.75, 10.32], [-7.64, -3.84, 10.43], [-5.73, -1.93, 10.32], [-7.64, -0.03, 10.43], [-7.64, -3.84, 13.13], [-5.73, -1.94, 13.13], [-7.64, -0.03, 13.13], [-5.73, -5.75, 13.13], [-5.73, -1.93, 15.83], [-7.64, -0.02, 15.83], [-5.73, -5.75, 15.83], [-7.64, -3.84, 15.83], [-7.64, -0.02, 18.53], [-5.73, -5.74, 18.53], [-7.64, -3.83, 18.53], [-5.73, -1.93, 18.53], [-5.73, -5.74, 21.23], [-7.64, -3.83, 21.23], [-5.73, -1.92, 21.23], [-7.64, -0.01, 21.23], [-7.64, -3.82, 23.93], [-5.73, -1.92, 23.93], [-7.64, -0.01, 23.93], [-5.73, -5.73, 23.93], [-5.73, -1.91, 26.71], [-7.64, -0.01, 26.65], [-5.74, -5.73, 26.71], [-7.64, -3.82, 26.66], [-7.64, -7.63, 29.33], [-5.73, -5.73, 29.48], [-3.82, -3.82, 29.26], [-5.73, -1.92, 29.49], [-3.82, -0.02, 7.79], [-1.91, -5.75, 7.57], [-3.82, -3.84, 7.79], [-1.91, -1.94, 7.57], [-1.91, -5.75, 10.32], [-3.82, -3.84, 10.43], [-1.91, -1.93, 10.32], [-3.82, -0.03, 10.43], [-3.82, -3.84, 13.13], [-1.91, -1.94, 13.13], [-3.82, -0.03, 13.13], [-1.91, -5.75, 13.13], [-1.91, -1.93, 15.83], [-3.82, -0.02, 15.83], [-1.91, -5.75, 15.83], [-3.82, -3.84, 15.83], [-3.82, -0.02, 18.53], [-1.91, -5.74, 18.53], [-3.82, -3.83, 18.53], [-1.91, -1.93, 18.53], [-1.91, -5.74, 21.23], [-3.82, -3.83, 21.23], [-1.91, -1.92, 21.23], [-3.82, -0.01, 21.23], [-3.82, -3.82, 23.93], [-1.91, -1.92, 23.93], [-3.82, -0.01, 23.93], [-1.91, -5.73, 23.93], [-1.91, -1.91, 26.71], [-3.82, -0.01, 26.66], [-1.9, -5.73, 26.71], [-3.82, -3.82, 26.65], [-3.82, -7.63, 29.23], [-1.91, -5.73, 29.49], [-7.64, -3.82, 29.31], [-1.91, -1.91, 29.49], [-7.64, -7.65, 7.79], [-5.73, -13.38, 7.57], [-7.64, -11.47, 7.79], [-5.73, -9.57, 7.57], [-5.73, -13.38, 10.32], [-7.64, -11.47, 10.43], [-5.73, -9.56, 10.32], [-7.64, -7.66, 10.43], [-7.64, -11.47, 13.13], [-5.73, -9.56, 13.13], [-7.64, -7.66, 13.13], [-5.73, -13.38, 13.13], [-5.73, -9.56, 15.83], [-7.64, -7.65, 15.83], [-5.73, -13.38, 15.83], [-7.64, -11.47, 15.83], [-7.64, -7.65, 18.53], [-5.73, -13.37, 18.53], [-7.64, -11.46, 18.53], [-5.73, -9.56, 18.53], [-5.73, -13.37, 21.23], [-7.64, -11.46, 21.23], [-5.73, -9.55, 21.23], [-7.64, -7.64, 21.23], [-7.64, -11.45, 23.93], [-5.73, -9.55, 23.93], [-7.64, -7.64, 23.93], [-5.73, -13.36, 23.93], [-5.74, -9.54, 26.71], [-7.64, -7.64, 26.66], [-5.73, -13.36, 26.71], [-7.64, -11.45, 26.66], [-3.82, -0.01, 29.3], [-5.73, -13.36, 29.48], [-3.82, -11.45, 29.24], [-5.72, -9.54, 29.48], [-3.82, -7.65, 7.79], [-9.55, -13.38, 7.57], [-3.82, -11.47, 7.79], [-9.55, -9.57, 7.57], [-9.55, -13.38, 10.32], [-3.82, -11.47, 10.43], [-9.55, -9.56, 10.32], [-3.82, -7.66, 10.43], [-3.82, -11.47, 13.13], [-9.55, -9.56, 13.13], [-3.82, -7.66, 13.13], [-9.55, -13.38, 13.13], [-9.55, -9.56, 15.83], [-3.82, -7.65, 15.83], [-9.55, -13.38, 15.83], [-3.82, -11.47, 15.83], [-3.82, -7.65, 18.53], [-9.55, -13.37, 18.53], [-3.82, -11.46, 18.53], [-9.55, -9.56, 18.53], [-9.55, -13.37, 21.23], [-3.82, -11.46, 21.23], [-9.55, -9.55, 21.23], [-3.82, -7.64, 21.23], [-3.82, -11.45, 23.93], [-9.55, -9.55, 23.93], [-3.82, -7.64, 23.93], [-9.55, -13.36, 23.93], [-9.54, -9.54, 26.71], [-3.82, -7.64, 26.64], [-9.54, -13.36, 26.71], [-3.82, -11.45, 26.64], [-3.82, -15.26, 29.28], [-9.55, -13.36, 29.49], [-7.64, -11.45, 29.32], [-9.56, -9.54, 29.5], [-1.26, -0.89, 42.83], [-2.55, -3.07, 41.17], [-7.66, -3.08, 38.54], [-1.31, -0.9, 36.88], [-6.39, -5.28, 34.29], [-7.67, -3.14, 32.61], [-5.08, -3.07, 42.83], [-6.37, -5.25, 41.17], [-3.84, -5.26, 38.54], [-5.13, -3.08, 36.88], [-2.56, -7.42, 34.25], [-3.88, -5.22, 32.63], [-5.08, -7.43, 42.83], [-6.37, -9.61, 41.17], [-3.84, -9.62, 38.54], [-5.13, -7.44, 36.88], [-10.2, -11.83, 34.24], [-3.89, -9.62, 32.65], [-8.9, -5.25, 42.83], [-2.55, -7.43, 41.17], [-7.66, -7.44, 38.54], [-8.95, -5.25, 36.88], [-6.4, -9.62, 34.31], [-7.65, -7.46, 32.63], [-5.08, -11.79, 42.83], [-6.37, -13.97, 41.17], [-3.84, -13.98, 38.54], [-5.13, -11.8, 36.88], [-6.39, -0.94, 34.25], [-3.87, -14.03, 32.62], [-8.9, -9.61, 42.83], [-10.19, -11.79, 41.17], [-7.66, -11.8, 38.54], [-8.95, -9.62, 36.88], [-6.39, -13.96, 34.28], [-7.66, -11.77, 32.63], [-8.9, -13.97, 42.83], [-6.37, -0.89, 41.17], [-3.84, -0.9, 38.54], [-8.95, -13.98, 36.88], [-2.56, -3.04, 34.25], [-3.86, -0.84, 32.61]], "relaxed_positions_A": [[-7.64, -0.02, 7.79], [-5.73, -5.75, 7.57], [-7.64, -3.84, 7.79], [-5.73, -1.94, 7.57], [-5.73, -5.75, 10.32], [-7.64, -3.84, 10.43], [-5.73, -1.93, 10.32], [-7.64, -0.03, 10.43], [-7.64, -3.84, 13.13], [-5.73, -1.94, 13.13], [-7.64, -0.03, 13.13], [-5.73, -5.75, 13.13], [-5.73, -1.93, 15.83], [-7.64, -0.02, 15.83], [-5.73, -5.75, 15.83], [-7.64, -3.84, 15.83], [-7.64, -0.02, 18.53], [-5.73, -5.74, 18.53], [-7.64, -3.83, 18.53], [-5.73, -1.93, 18.53], [-5.73, -5.74, 21.23], [-7.64, -3.83, 21.23], [-5.73, -1.92, 21.23], [-7.64, -0.01, 21.23], [-7.64, -3.82, 23.93], [-5.73, -1.92, 23.93], [-7.64, -0.01, 23.93], [-5.73, -5.73, 23.93], [-5.73, -1.94, 26.73], [-7.64, -0.02, 26.63], [-5.74, -5.75, 26.73], [-7.64, -3.84, 26.65], [-7.64, -7.61, 29.31], [-5.73, -5.73, 29.43], [-3.82, -3.8, 29.24], [-5.73, -1.91, 29.44], [-3.82, -0.02, 7.79], [-1.91, -5.75, 7.57], [-3.82, -3.84, 7.79], [-1.91, -1.94, 7.57], [-1.91, -5.75, 10.32], [-3.82, -3.84, 10.43], [-1.91, -1.93, 10.32], [-3.82, -0.03, 10.43], [-3.82, -3.84, 13.13], [-1.91, -1.94, 13.13], [-3.82, -0.03, 13.13], [-1.91, -5.75, 13.13], [-1.91, -1.93, 15.83], [-3.82, -0.02, 15.83], [-1.91, -5.75, 15.83], [-3.82, -3.84, 15.83], [-3.82, -0.02, 18.53], [-1.91, -5.74, 18.53], [-3.82, -3.83, 18.53], [-1.91, -1.93, 18.53], [-1.91, -5.74, 21.23], [-3.82, -3.83, 21.23], [-1.91, -1.92, 21.23], [-3.82, -0.01, 21.23], [-3.82, -3.82, 23.93], [-1.91, -1.92, 23.93], [-3.82, -0.01, 23.93], [-1.91, -5.73, 23.93], [-1.91, -1.94, 26.73], [-3.82, -0.02, 26.64], [-1.9, -5.75, 26.73], [-3.82, -3.84, 26.63], [-3.82, -7.61, 29.2], [-1.91, -5.72, 29.45], [-7.64, -3.79, 29.29], [-1.91, -1.9, 29.44], [-7.64, -7.65, 7.79], [-5.73, -13.38, 7.57], [-7.64, -11.47, 7.79], [-5.73, -9.57, 7.57], [-5.73, -13.38, 10.32], [-7.64, -11.47, 10.43], [-5.73, -9.56, 10.32], [-7.64, -7.66, 10.43], [-7.64, -11.47, 13.13], [-5.73, -9.56, 13.13], [-7.64, -7.66, 13.13], [-5.73, -13.38, 13.13], [-5.73, -9.56, 15.83], [-7.64, -7.65, 15.83], [-5.73, -13.38, 15.83], [-7.64, -11.47, 15.83], [-7.64, -7.65, 18.53], [-5.73, -13.37, 18.53], [-7.64, -11.46, 18.53], [-5.73, -9.56, 18.53], [-5.73, -13.37, 21.23], [-7.64, -11.46, 21.23], [-5.73, -9.55, 21.23], [-7.64, -7.64, 21.23], [-7.64, -11.45, 23.93], [-5.73, -9.55, 23.93], [-7.64, -7.64, 23.93], [-5.73, -13.36, 23.93], [-5.74, -9.57, 26.72], [-7.64, -7.65, 26.65], [-5.74, -13.38, 26.73], [-7.64, -11.47, 26.65], [-3.82, 0.02, 29.29], [-5.73, -13.34, 29.43], [-3.82, -11.42, 29.21], [-5.72, -9.53, 29.42], [-3.82, -7.65, 7.79], [-9.55, -13.38, 7.57], [-3.82, -11.47, 7.79], [-9.55, -9.57, 7.57], [-9.55, -13.38, 10.32], [-3.82, -11.47, 10.43], [-9.55, -9.56, 10.32], [-3.82, -7.66, 10.43], [-3.82, -11.47, 13.13], [-9.55, -9.56, 13.13], [-3.82, -7.66, 13.13], [-9.55, -13.38, 13.13], [-9.55, -9.56, 15.83], [-3.82, -7.65, 15.83], [-9.55, -13.38, 15.83], [-3.82, -11.47, 15.83], [-3.82, -7.65, 18.53], [-9.55, -13.37, 18.53], [-3.82, -11.46, 18.53], [-9.55, -9.56, 18.53], [-9.55, -13.37, 21.23], [-3.82, -11.46, 21.23], [-9.55, -9.55, 21.23], [-3.82, -7.64, 21.23], [-3.82, -11.45, 23.93], [-9.55, -9.55, 23.93], [-3.82, -7.64, 23.93], [-9.55, -13.36, 23.93], [-9.54, -9.57, 26.73], [-3.82, -7.65, 26.62], [-9.54, -13.39, 26.73], [-3.82, -11.47, 26.62], [-3.82, -15.23, 29.25], [-9.55, -13.35, 29.44], [-7.64, -11.42, 29.31], [-9.56, -9.53, 29.45], [-1.27, -0.89, 42.81], [-2.56, -3.07, 41.14], [-7.67, -3.08, 38.51], [-1.31, -0.89, 36.85], [-6.4, -5.28, 34.26], [-7.67, -3.14, 32.55], [-5.09, -3.07, 42.81], [-6.38, -5.25, 41.14], [-3.85, -5.26, 38.51], [-5.13, -3.08, 36.85], [-2.56, -7.42, 34.22], [-3.87, -5.22, 32.58], [-5.09, -7.43, 42.81], [-6.38, -9.61, 41.14], [-3.85, -9.62, 38.51], [-5.13, -7.44, 36.85], [-10.2, -11.83, 34.21], [-3.88, -9.62, 32.59], [-8.91, -5.25, 42.81], [-2.56, -7.43, 41.14], [-7.67, -7.44, 38.51], [-8.95, -5.25, 36.84], [-6.41, -9.62, 34.28], [-7.65, -7.46, 32.56], [-5.09, -11.79, 42.81], [-6.38, -13.97, 41.14], [-3.85, -13.98, 38.51], [-5.13, -11.8, 36.85], [-6.39, -0.94, 34.22], [-3.87, -14.03, 32.57], [-8.91, -9.61, 42.81], [-10.2, -11.79, 41.14], [-7.67, -11.8, 38.51], [-8.95, -9.62, 36.84], [-6.4, -13.95, 34.25], [-7.65, -11.77, 32.55], [-8.91, -13.97, 42.81], [-6.38, -0.89, 41.14], [-3.85, -0.9, 38.51], [-8.95, -13.98, 36.84], [-2.57, -3.03, 34.22], [-3.85, -0.84, 32.55]], "largest_force_eV_per_A": 0.057}, "notes_on_the_results": {"warnings": ["Bi has few states at its Fermi level, which its faces, strain or doping can therefore move, and it's calculated without spin–orbit coupling. On this k-mesh its slab shows a gap of 0.10 eV, within which that level is unsure, and the standard errors allow half of it."]}, "run_times": ["structure search with the learned potential PET-MAD and D3 (186 atoms): 199 s on 16 vCPUs (Intel Xeon).", "r²SCAN+rVV10 potentials and edges of a bulk crystal in our DFT code (4 atoms): 10 s on 16 vCPUs (AMD EPYC).", "HSE06 band edges of a bulk crystal in our DFT code (4 atoms): 18 s on 16 vCPUs (AMD EPYC).", "r²SCAN+rVV10 relaxation of a slab in our DFT code (186 atoms): 1,116 s on 60 vCPUs (AMD EPYC).", "r²SCAN+rVV10 single point of a slab in our DFT code, 2 runs (144 to 186 atoms): 209 to 1,039 s each on 60 vCPUs (Intel Xeon).", "r²SCAN+rVV10 relaxation of a slab in our DFT code, 2 runs (42 to 144 atoms): 28 to 1,681 s each on 16 vCPUs (Intel Xeon).", "r²SCAN+rVV10 single point of a slab in our DFT code (42 atoms): 28 s on 16 vCPUs (AMD EPYC)."]}